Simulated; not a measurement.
{"material": "Im-3m Ta(100) on I-42m Cu₂ZnGeS₄(001)", "family": "metals on semiconductors and insulators", "design": {"substrate": "Cu2ZnGeS4", "film": "Ta", "fit": 1}, "method": "One abrupt interface between two stoichiometric slabs in vacuum, at 0 K, with the film strained to the substrate. Indices are on the axes of each space group's standard setting. Each crystal was relaxed beforehand in r²SCAN+rVV10 in VASP. The learned potential PET-MAD ranked its faces and endings, and with D3 chose the arrangement, and but for magnetic metals and some other magnets set the film's thinning and inner displacements and each slab's far face, which DFT holds as they are. r²SCAN+rVV10 in our DFT code (PAW, 480 eV, dipole correction) relaxed up to 6 Å on each side of the interface, and the same atoms of each slab alone, for up to three pairs of endings. The values are those of the pair with the highest work of separation less the cost of its two cuts, which is the potential's less what the bare slabs gain in DFT. Band edges are those of the unstrained bulk crystals in HSE06, plus any spin–orbit shift from r²SCAN in VASP, lined up by the atoms' potentials in each slab's middle, and followed to the interface along any field there.", "check_against_measurements": {"summary": "The barriers were compared with published measurements on 249 pairs, whatever face was measured and with a pair's two barriers related by its measured gap, and were 0.45 eV off for electrons and 0.53 for holes (root mean square), with the largest misses on wide gaps. Their differences between two substrates under one metal beat predicting none, though for electrons only narrowly without the gaps of over 5 eV, but those between two metals on one substrate didn't: they were 0.44 eV off against 0.38, though 70% of those measured at 0.2 eV or more had the right sign. The works were compared with those of 62 pairs, mostly from liquid drops on ceramics or glass and then raised by 28% (the median by which the solid metals' calculated surface energies exceed their liquids' measured surface tensions), and were 0.76 J/m² too high on average, most of all on nitrides, SiC and diamond, and their differences were worse than predicting none (1.04 against 0.54 J/m²). The dipole is unchecked. Where two metals' barriers were calculated to differ by 0.65 eV or more, the measured difference was typically a third of that, so a ranking of metals is the calculation's, and may not hold in real contacts. The 25 electron barriers that were calculated at 0.6 eV or less, with 1.5 eV or more for holes, were 0.5 eV too low on average. About a fifth of the library was added after this comparison: most of its magnets, ordered alloys and semimetals, every crystal of over 24 atoms, and those with Pr, Nd or a noble gas. Eleven electron barriers with those metals, seven of them Cr's, were then 0.77 eV off, or 0.43 without Cr on BN, which was 2.2 eV too low. Three more were stopped unfinished.", "properties": {"electron barrier": {"bar": "missed, with an error in a change of substrate of 0.63 eV, against a bar of 0.40 and 1.31 for predicting no change", "least_change_taken_as_resolved": "0.65 eV"}, "hole barrier": {"bar": "missed, with an error in a change of substrate of 0.80 eV, against a bar of 0.40 and 1.71 for predicting no change", "least_change_taken_as_resolved": "0.8 eV"}}, "failed": {"a barrier's change between two metals on one substrate": "an error of 0.44 eV, against a bar of 0.40 and 0.38 for predicting no change", "work of separation": "an error in a change of 1.04 J/m², against a bar of 0.45 and 0.54 for predicting no change"}}, "warnings": ["Nothing tests how far the two crystals would react in time, or whether this interface could be grown. Other faces, endings or oxygen contents can give very different values."], "caution": "Some of these results are doubtful; see the notes after them.", "substrate": {"formula": "Cu2ZnGeS4", "space_group": "I-42m", "lattice_lengths_A": [5.262, 5.262, 10.58], "face": "(001)", "cells_in_the_ending": 1, "outer_planes_before_relaxing": "Cu, S₂ at 1.3 Å, ZnGe at 2.6 Å (the cut goes through a plane of Cu₂, and leaves it partly filled, with Cu)", "on_the_relaxed_bare_face": "each element's outermost atom lies at a depth of 0.0 Å for Cu, 0.3 Å for S, 1.6 Å for Zn and 1.7 Å for Ge", "hse06_gap_eV": 1.66, "r2scan_rvv10_gap_without_spin_orbit_coupling_eV": 0.8, "spin_orbit_coupling_included": true, "bare_ionisation_energy_eV": 5.42, "bare_electron_affinity_eV": 3.75}, "film": {"formula": "Ta", "space_group": "Im-3m", "lattice_lengths_A": [3.294, 3.294, 3.294], "face": "(100)", "cells_in_the_ending": 1, "outer_planes_before_relaxing": "Ta, Ta at 1.6 Å", "note": "The lattice lengths are the unstrained crystal's, and the bare levels the strained film's.", "bare_work_function_eV": 3.87}, "fit": "5 cells of Ta(100) on 2 of Cu₂ZnGeS₄(001), with [012] along [110], in 55.4 Å² and 115 atoms; the film is strained by +1.0% and +1.0% in the plane and −1.4% along its normal", "values": {"electron_barrier_eV": 1.08, "hole_barrier_eV": 0.58, "work_of_separation_J_per_m2": 3.5, "shortest_distance_across_A": 2.41, "interface_dipole_eV": -0.97}, "standard_errors": {"electron_barrier_eV": 0.2, "hole_barrier_eV": 0.2, "interface_dipole_eV": 0.2}, "definitions": {"electron_barrier_eV": "The substrate's conduction edge less the Fermi level.", "hole_barrier_eV": "The Fermi level less the substrate's valence edge.", "work_of_separation_J_per_m2": "The energy to part the interface into two relaxed slabs, with the film still strained.", "shortest_distance_across_A": "The shortest distance between an atom of the substrate and one of the film.", "interface_dipole_eV": "How far joining raises the film's levels against the substrate's, from where a common vacuum level puts them.", "standard_errors": "Rough allowances for tied endings, a field in a slab, charge in r²SCAN's bands or a semimetal's gap on the k-mesh. They aren't statistical, and leave out the method's own error."}, "search": ["the learned potential PET-MAD, with D3's dispersion, relaxed 32 placings, and has a work of separation of 3.55 J/m² for this one", "Cu₂ZnGeS₄ ends, before relaxing and in one cell of its face, in Cu, S₂ at 1.3 Å, ZnGe at 2.6 Å (the cut goes through a plane of Cu₂, and leaves it partly filled, with Cu)"], "other_endings": [], "bonding": "shortest distance across 2.41 Å (Ta–S, the film's atom first); contacts within 1.17 times their covalent radii and 0.7 Å of both atoms' shortest: Ta–S 21.7 per nm² at 2.41–2.60 Å, Ta–Cu 18.1 per nm² at 2.61–2.89 Å", "structure": {"cell_A": [[5.262, 5.262, 0.0], [-5.262, 5.262, 0.0], [0.0, 0.0, 50.4]], "symbols": "Cu S S Zn Ge S S Cu Cu S S Zn Ge S S Cu Cu S S Zn Ge S S Cu Cu S S Zn Ge S S Cu Cu S S Zn Ge S S Cu Cu S S Zn Ge S S Cu Cu S S Zn Ge S S Cu Cu S S Zn Ge S S Cu Cu S S Zn Ge S S Cu Cu S S Zn Ge S S Cu Ta Ta Ta Ta Ta Ta Ta Ta Ta Ta Ta Ta Ta Ta Ta Ta Ta Ta Ta Ta Ta Ta Ta Ta Ta Ta Ta Ta Ta Ta Ta Ta Ta Ta Ta", "substrate_atoms": 80, "positions_from_the_learned_potential_A": [[-2.64, 5.27, 7.27], [1.22, 1.54, 7.53], [-1.23, 9.0, 7.53], [-0.0, 0.0, 8.86], [2.63, 2.63, 8.9], [1.36, 3.93, 10.26], [-1.36, 6.61, 10.26], [0.0, 2.63, 11.53], [-2.63, 5.27, 11.56], [3.99, 3.99, 12.85], [1.28, 1.28, 12.85], [2.63, 2.63, 14.2], [0.0, 0.0, 14.2], [-1.28, 6.54, 15.54], [1.28, 3.99, 15.54], [-2.63, 5.26, 16.84], [0.0, 2.63, 16.84], [1.36, 1.36, 18.14], [3.91, 3.91, 18.14], [0.0, 0.0, 19.49], [2.63, 2.63, 19.49], [1.36, 3.91, 20.83], [-1.36, 6.62, 20.83], [0.0, 2.63, 22.13], [-2.63, 5.26, 22.13], [3.99, 3.99, 23.43], [1.28, 1.28, 23.43], [2.63, 2.63, 24.78], [0.0, 0.0, 24.78], [-1.28, 6.54, 26.12], [1.28, 3.99, 26.12], [-2.72, 5.35, 27.48], [0.03, 2.56, 27.45], [1.39, 1.46, 28.91], [-1.31, 9.21, 28.87], [-4.78, 4.92, 29.96], [2.14, 3.33, 30.25], [0.02, 3.66, 32.67], [-1.27, 6.1, 31.21], [-2.13, 7.82, 32.28], [2.62, 5.27, 7.27], [1.22, 6.8, 7.53], [-1.23, 3.74, 7.53], [-0.0, 5.27, 8.86], [-2.63, 2.63, 8.9], [-3.9, 3.93, 10.26], [3.9, 6.61, 10.26], [0.0, 7.89, 11.53], [2.63, 5.27, 11.56], [-1.28, 3.99, 12.85], [1.28, 6.54, 12.85], [-2.63, 2.63, 14.2], [0.0, 5.26, 14.2], [-1.28, 1.28, 15.54], [-3.99, 3.99, 15.54], [2.63, 5.26, 16.84], [0.0, 7.89, 16.84], [1.36, 6.62, 18.14], [-1.36, 3.91, 18.14], [0.0, 5.26, 19.49], [-2.63, 2.63, 19.49], [-3.91, 3.91, 20.83], [-1.36, 1.36, 20.83], [0.0, 7.89, 22.13], [2.63, 5.26, 22.13], [-1.28, 3.99, 23.43], [1.28, 6.54, 23.43], [-2.63, 2.63, 24.78], [0.0, 5.26, 24.78], [-1.28, 1.28, 26.12], [-3.99, 3.99, 26.12], [2.72, 5.2, 27.42], [-0.08, 7.96, 27.44], [1.34, 6.61, 28.56], [-1.46, 3.86, 28.62], [0.28, 4.93, 29.73], [3.16, 7.26, 29.83], [1.41, 8.43, 31.42], [4.18, 5.77, 32.61], [-3.01, 5.02, 32.26], [1.1, 1.57, 43.13], [-3.11, 4.73, 41.72], [1.1, 1.57, 40.06], [-3.11, 4.73, 38.41], [1.11, 1.56, 36.81], [-3.11, 4.74, 35.12], [0.98, 1.62, 33.64], [-1.01, 5.78, 43.13], [0.04, 3.68, 41.72], [-1.0, 5.78, 40.06], [0.05, 3.68, 38.41], [-1.0, 5.8, 36.79], [0.02, 3.65, 35.28], [-0.91, 5.79, 33.57], [0.04, 8.94, 43.13], [1.1, 6.83, 41.72], [0.05, 8.94, 40.06], [1.1, 6.84, 38.41], [0.05, 8.94, 36.8], [1.14, 6.83, 35.13], [0.14, 8.97, 33.51], [-2.06, 2.62, 43.13], [4.25, 5.78, 41.72], [-2.06, 2.63, 40.06], [4.26, 5.79, 38.41], [-2.09, 2.64, 36.81], [4.23, 5.79, 35.24], [-2.15, 2.64, 33.49], [2.15, 4.73, 43.13], [-2.06, 7.89, 41.72], [2.15, 4.73, 40.06], [-2.06, 7.89, 38.41], [2.16, 4.72, 36.81], [-2.05, 7.91, 35.13], [2.15, 4.67, 33.54]], "relaxed_positions_A": [[-2.64, 5.27, 7.27], [1.22, 1.54, 7.53], [-1.23, 9.0, 7.53], [-0.0, 0.0, 8.86], [2.63, 2.63, 8.9], [1.36, 3.93, 10.26], [-1.36, 6.61, 10.26], [0.0, 2.63, 11.53], [-2.63, 5.27, 11.56], [3.99, 3.99, 12.85], [1.28, 1.28, 12.85], [2.63, 2.63, 14.2], [0.0, 0.0, 14.2], [-1.28, 6.54, 15.54], [1.28, 3.99, 15.54], [-2.63, 5.26, 16.84], [0.0, 2.63, 16.84], [1.36, 1.36, 18.14], [3.91, 3.91, 18.14], [0.0, 0.0, 19.49], [2.63, 2.63, 19.49], [1.36, 3.91, 20.83], [-1.36, 6.62, 20.83], [0.0, 2.63, 22.13], [-2.63, 5.26, 22.13], [3.99, 3.99, 23.43], [1.28, 1.28, 23.43], [2.63, 2.63, 24.78], [0.0, 0.0, 24.78], [-1.28, 6.54, 26.12], [1.28, 3.99, 26.12], [-2.7, 5.33, 27.5], [-0.0, 2.61, 27.43], [1.41, 1.53, 28.86], [-1.45, 9.23, 28.73], [-4.99, 5.06, 29.7], [2.19, 3.34, 30.29], [0.23, 3.59, 32.78], [-1.3, 5.99, 31.27], [-1.98, 7.82, 32.31], [2.62, 5.27, 7.27], [1.22, 6.8, 7.53], [-1.23, 3.74, 7.53], [-0.0, 5.27, 8.86], [-2.63, 2.63, 8.9], [-3.9, 3.93, 10.26], [3.9, 6.61, 10.26], [0.0, 7.89, 11.53], [2.63, 5.27, 11.56], [-1.28, 3.99, 12.85], [1.28, 6.54, 12.85], [-2.63, 2.63, 14.2], [0.0, 5.26, 14.2], [-1.28, 1.28, 15.54], [-3.99, 3.99, 15.54], [2.63, 5.26, 16.84], [0.0, 7.89, 16.84], [1.36, 6.62, 18.14], [-1.36, 3.91, 18.14], [0.0, 5.26, 19.49], [-2.63, 2.63, 19.49], [-3.91, 3.91, 20.83], [-1.36, 1.36, 20.83], [0.0, 7.89, 22.13], [2.63, 5.26, 22.13], [-1.28, 3.99, 23.43], [1.28, 6.54, 23.43], [-2.63, 2.63, 24.78], [0.0, 5.26, 24.78], [-1.28, 1.28, 26.12], [-3.99, 3.99, 26.12], [2.6, 5.3, 27.37], [-0.07, 7.95, 27.45], [1.3, 6.63, 28.65], [-1.49, 3.81, 28.67], [0.27, 4.88, 29.74], [2.89, 7.46, 30.12], [1.08, 8.76, 31.2], [4.41, 5.67, 32.72], [-2.83, 4.77, 32.4], [1.24, 1.52, 43.22], [-2.97, 4.67, 41.81], [1.25, 1.52, 40.16], [-2.96, 4.68, 38.5], [1.3, 1.51, 36.9], [-2.9, 4.66, 35.23], [1.21, 1.52, 33.74], [-0.86, 5.73, 43.22], [0.19, 3.62, 41.81], [-0.86, 5.73, 40.16], [0.2, 3.62, 38.5], [-0.82, 5.75, 36.86], [0.24, 3.61, 35.37], [-0.73, 5.75, 33.61], [0.19, 8.88, 43.22], [1.24, 6.78, 41.81], [0.2, 8.89, 40.16], [1.25, 6.78, 38.5], [0.23, 8.87, 36.87], [1.33, 6.78, 35.2], [0.32, 8.84, 33.58], [-1.91, 2.57, 43.22], [4.4, 5.73, 41.81], [-1.91, 2.57, 40.16], [4.41, 5.73, 38.5], [-1.9, 2.57, 36.9], [4.43, 5.7, 35.33], [-1.87, 2.51, 33.64], [2.3, 4.67, 43.22], [-1.91, 7.83, 41.81], [2.3, 4.68, 40.16], [-1.91, 7.83, 38.5], [2.34, 4.67, 36.89], [-1.86, 7.82, 35.2], [2.34, 4.64, 33.62]], "largest_force_eV_per_A": 0.031}, "notes_on_the_results": {"known_limit": "Against measurements of liquid metals on crystals with a gap, this method's works of separation did worse than predicting no change. They are those of ideal, clean faces, and can be many times the measured ones, above all on diamond, SiC and nitrides. Our DFT code often warns that a k-mesh, which is shifted off Γ, lacks the crystal's symmetry. For 107 bulk crystals with that warning, the HSE06 gaps were within 0.1 eV of VASP's. Its effect on the slabs is untested. ", "warnings": ["Cu₂ZnGeS₄'s bare levels, and so the dipole, are those of its partly filled plane, and may be far from a real surface's. So may the line-up, where the crystals hardly bond.", "The Fermi level has reached r²SCAN's own valence band, whose carriers hold it back, so the barriers are less sure. The edges are read just behind the relaxed atoms.", "The joined cell has rearranged, moving an atom of Cu in Cu₂ZnGeS₄ by 2.8 Å, and another search could end elsewhere.", "The crystals have begun to react or mix, and the values include that. These atoms have lost at least half of their shortest bonds to their own crystal, and are bonded to the other: 1 S of Cu₂ZnGeS₄ (from Cu to Ta), 1 Cu of Cu₂ZnGeS₄ (from S to Ta) and 1 S of Cu₂ZnGeS₄ (from Zn to Ta)."]}, "run_times": ["structure search with the learned potential PET-MAD and D3 (115 atoms): 237 s on 16 vCPUs (AMD EPYC).", "r²SCAN+rVV10 potentials and edges of a bulk crystal in our DFT code (8 atoms): 7 s on 16 vCPUs (AMD EPYC).", "HSE06 band edges of a bulk crystal in our DFT code (8 atoms): 18 s on 16 vCPUs (AMD EPYC).", "r²SCAN+rVV10 relaxation of a slab in our DFT code, 3 runs (35 to 115 atoms): 46 to 376 s each on 16 vCPUs (Intel Xeon).", "r²SCAN+rVV10 single point of a slab in our DFT code, 3 runs (35 to 115 atoms): 27 to 345 s each on 16 vCPUs (AMD EPYC, Intel Xeon)."]}